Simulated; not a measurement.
{"formula": "TaRuS4", "space_group": "Pmn2_1", "property": "Bader charges", "method": {"name": "r²SCAN+rVV10, with Bader's analysis of the density", "program": "our DFT code", "known_error": "In our tests on over 100 crystals, our DFT code's and VASP's mean charges of an element differed by 0.01 e in the median, and by about 0.3 e at most, in perchlorates, where our DFT code's match a calculation with all the electrons."}, "notes": ["Sites are numbered by element in the order of the structure's list, and are given only where an element's atoms differ by 0.05 e or more.", "A Bader charge is not an oxidation state: in a salt it's usually smaller, and in an alloy it also counts how the atoms share the space.", "Our own script averages the atoms' charges, and gives any maximum of the density on a bond between two like atoms of a non-metal or metalloid to those atoms.", "Electrons between the atoms, as in an electride, count as an atom's unless the density has a maximum there.", "The values leave out spin–orbit coupling.", "The remaining notes are on the crystal's structure and ground state.", "The magnetic orders were compared without spin–orbit coupling, which is strong on Ru, and can change which is lowest.", "r²SCAN+rVV10 can give a metal moments that are too large, or that the real one lacks, and can choose the wrong order."], "caution": "The crystal's structure or ground state is in some doubt; see the notes after the results.", "values": {"mean_charges_e": {"Ru": 0.69, "Ta": 2.06, "S": -0.69}, "charges_of_unlike_sites_e": {"S1": -0.43, "S2": -0.77, "S3": -0.93, "S4": -0.77, "S5": -0.93, "S6": -0.6, "S7": -0.44, "S8": -0.6}, "mean_basin_volumes_Å3": {"Ru": 13.3, "Ta": 11.5, "S": 22.2}}, "structure": {"cell": {"a": 3.359, "b": 11.455, "c": 11.801}, "sites": [["Ru", "2a", 0, 0.0408, 0], ["Ru", "2a", 0, 0.2394, 0.4883], ["Ta", "2a", 0, 0.5533, 0.9942], ["Ta", "2a", 0, 0.7519, 0.4947], ["S", "2a", 0, 0.0562, 0.3901], ["S", "2a", 0, 0.1913, 0.8578], ["S", "2a", 0, 0.356, 0.1079], ["S", "2a", 0, 0.3894, 0.6309], ["S", "2a", 0, 0.5544, 0.3822], ["S", "2a", 0, 0.7006, 0.8554], ["S", "2a", 0, 0.858, 0.0983], ["S", "2a", 0, 0.8997, 0.6334]], "relaxed_in": "r²SCAN+rVV10", "starting_structure": "a guess, made by putting other elements into another crystal's structure, and relaxing or resizing it with learned potentials"}, "ground_state": {"method": "r²SCAN+rVV10", "program": "our DFT code", "energy_above_hull_meV_per_atom": 85, "magnetic_order": "antiferromagnetic", "kind_of_order_is_decided_in_this_method": false}, "notes_on_the_results": {"notes": ["The remaining notes are on the crystal's structure and ground state.", "The magnetic order is undecided, since the lowest states are too close to rank with confidence.", "The ground state's bands, in r²SCAN+rVV10, touch or overlap only slightly, and that functional can close a real gap."]}, "run_times": {"this_property": ["Our DFT code, r²SCAN+rVV10 single point with Bader charges (24 atoms, 180 k-points, spin-polarised): 2.0 min on 16 vCPUs (AMD EPYC)."]}}